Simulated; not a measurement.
{"series": "Wet etching by HF with H₃O⁺, with 3 further water molecules: M(OH)₃–OM(OH)₃", "what_changes": "the element M", "about": "These values are gathered from the members' own records, and the series may have further members that aren't given here. A pair of members is compared in the methods that have both. The methods disagree on it if two put it in opposite orders, each by more than any stated margin, and it's otherwise too close to tell if one is within that margin. Signs are counted likewise. A percentage is null where the mean size is within the margin. Agreement between methods doesn't show that they're right.", "quantities": [{"quantity": "the free-energy barrier at 25 °C, in kJ/mol, as the largest rise from the separate reactants, their complex or an intermediate", "methods_and_checks": ["Each cluster is a free molecule, whose name gives the bond that breaks after a dash, or as atoms 1 and 2 of its SMILES, and one step's rate isn't a film's etch rate. The functionals' values are def2-TZVPD single points by PySCF 2.15.1, in SMD water unless another continuum is named, on B3LYP-D4's structures, which a learned potential proposed, and with B3LYP-D4's vibrations. Any CCSD(T) is Psi4 1.11's DLPNO, with MP2's correction to the basis limit and ωB97M-V's solvation. The separate reactants are the cluster alone, and the etchant with its waters, each at 1 mol/L but for water, which is pure. Every method's barrier is along the path whose top is the lowest found by ωB97M-V, though it may start from a minimum beside that path, and every method's highest free energy is on that same path, which needn't be the lowest by the other methods. These calculations missed their check against measurements. ωB97M-V's barriers are 13 kJ/mol (17%) off on average for molecules in water, and order 49 of 53 clearly different pairs rightly, but its differences are about as far off as the measured ones are large. Against films' etch rates it's 27 kJ/mol (30%) off for Si, Ge and their compounds, and 44 (54%) too low for metals' oxides. It orders only 24 of 35 clear pairs of films rightly, and wrongly makes nitride faster than silica in dilute HF, and Ge slower than Si in H₂O₂.", "The etchant's parts start together, and the cost of bringing them together from a dilute bath is left out.", {"for": ["Sn(OH)₃–OSn(OH)₃", "Ti(OH)₃–OTi(OH)₃", "Zr(OH)₃–OZr(OH)₃", "Hf(OH)₃–OHf(OH)₃"], "about": "A metal starts with at most four neighbours here, fewer than it has in many solids, and so may react far more easily than its film. Its levels include its uptake of water, which is taken to be fast, so they aren't like for like with a nonmetal's. It can take up only the case's own few waters, which it shares with any second metal, so it may still have too few."}], "members": [{"member": "Si(OH)₃–OSi(OH)₃", "note": "Associative. Its zero leaves out the coming together of HF and H₃O⁺ from a dilute bath, whose free energy is +21 kJ/mol by ωB97M-V at 1 mol/L, from three waters round each.", "ωB97M-V": 58.0, "PBE0-D3(BJ)": 58.3, "r²SCAN-D4": 52.3, "LC-ωPBE-D3(BJ)": 63.3, "CCSD(T)": 66.4, "ωB97M-V in C-PCM": 54.9}, {"member": "Ge(OH)₃–OGe(OH)₃", "note": "Associative. Its zero leaves out the coming together of HF and H₃O⁺ from a dilute bath, whose free energy is +21 kJ/mol by ωB97M-V at 1 mol/L, from three waters round each.", "ωB97M-V": 32.9, "PBE0-D3(BJ)": 32.6, "r²SCAN-D4": 26.7, "LC-ωPBE-D3(BJ)": 39.8, "ωB97M-V in C-PCM": 52.1}, {"member": "Sn(OH)₃–OSn(OH)₃", "note": "Binding first. Its zero leaves out the coming together of HF and H₃O⁺ from a dilute bath, whose free energy is +21 kJ/mol by ωB97M-V at 1 mol/L, from three waters round each. Its record lists a doubt.", "ωB97M-V": 46.8, "PBE0-D3(BJ)": 41.4, "r²SCAN-D4": 44.6, "LC-ωPBE-D3(BJ)": 45.1, "ωB97M-V in C-PCM": 46.1}, {"member": "Ti(OH)₃–OTi(OH)₃", "note": "Binding first. Its zero leaves out the coming together of HF and H₃O⁺ from a dilute bath, whose free energy is +21 kJ/mol by ωB97M-V at 1 mol/L, from three waters round each. Its record lists a doubt.", "ωB97M-V": 55.2, "PBE0-D3(BJ)": 54.5, "r²SCAN-D4": 65.6, "LC-ωPBE-D3(BJ)": 42.1}, {"member": "Zr(OH)₃–OZr(OH)₃", "note": "Binding first. Its zero leaves out the coming together of HF and H₃O⁺ from a dilute bath, whose free energy is +21 kJ/mol by ωB97M-V at 1 mol/L, from three waters round each.", "ωB97M-V": 50.0, "PBE0-D3(BJ)": 42.7, "r²SCAN-D4": 44.7, "LC-ωPBE-D3(BJ)": 49.4, "ωB97M-V in C-PCM": 59.0}, {"member": "Hf(OH)₃–OHf(OH)₃", "note": "Binding first. Its zero leaves out the coming together of HF and H₃O⁺ from a dilute bath, whose free energy is +21 kJ/mol by ωB97M-V at 1 mol/L, from three waters round each.", "ωB97M-V": 51.6, "PBE0-D3(BJ)": 55.9, "r²SCAN-D4": 49.6, "LC-ωPBE-D3(BJ)": 55.2, "ωB97M-V in C-PCM": 49.6}]}, {"quantity": "the path's highest free energy above the separate reactants at 25 °C, in kJ/mol", "methods_and_checks": ["Each cluster is a free molecule, whose name gives the bond that breaks after a dash, or as atoms 1 and 2 of its SMILES, and one step's rate isn't a film's etch rate. The functionals' values are def2-TZVPD single points by PySCF 2.15.1, in SMD water unless another continuum is named, on B3LYP-D4's structures, which a learned potential proposed, and with B3LYP-D4's vibrations. Any CCSD(T) is Psi4 1.11's DLPNO, with MP2's correction to the basis limit and ωB97M-V's solvation. The separate reactants are the cluster alone, and the etchant with its waters, each at 1 mol/L but for water, which is pure. Every method's barrier is along the path whose top is the lowest found by ωB97M-V, though it may start from a minimum beside that path, and every method's highest free energy is on that same path, which needn't be the lowest by the other methods. These calculations missed their check against measurements. ωB97M-V's barriers are 13 kJ/mol (17%) off on average for molecules in water, and order 49 of 53 clearly different pairs rightly, but its differences are about as far off as the measured ones are large. Against films' etch rates it's 27 kJ/mol (30%) off for Si, Ge and their compounds, and 44 (54%) too low for metals' oxides. It orders only 24 of 35 clear pairs of films rightly, and wrongly makes nitride faster than silica in dilute HF, and Ge slower than Si in H₂O₂.", "The etchant's parts start together, and the cost of bringing them together from a dilute bath is left out.", {"for": ["Sn(OH)₃–OSn(OH)₃", "Ti(OH)₃–OTi(OH)₃", "Zr(OH)₃–OZr(OH)₃", "Hf(OH)₃–OHf(OH)₃"], "about": "A metal starts with at most four neighbours here, fewer than it has in many solids, and so may react far more easily than its film. Its levels include its uptake of water, which is taken to be fast, so they aren't like for like with a nonmetal's. It can take up only the case's own few waters, which it shares with any second metal, so it may still have too few."}], "members": [{"member": "Si(OH)₃–OSi(OH)₃", "ωB97M-V": 58.0, "PBE0-D3(BJ)": 58.3, "r²SCAN-D4": 52.3, "LC-ωPBE-D3(BJ)": 63.3, "CCSD(T)": 66.4, "ωB97M-V in C-PCM": 54.9}, {"member": "Ge(OH)₃–OGe(OH)₃", "ωB97M-V": 32.9, "PBE0-D3(BJ)": 32.6, "r²SCAN-D4": 25.8, "LC-ωPBE-D3(BJ)": 39.8, "ωB97M-V in C-PCM": 52.1}, {"member": "Sn(OH)₃–OSn(OH)₃", "ωB97M-V": -81.9, "PBE0-D3(BJ)": -60.6, "r²SCAN-D4": -83.8, "LC-ωPBE-D3(BJ)": -75.7}, {"member": "Ti(OH)₃–OTi(OH)₃", "ωB97M-V": -33.2, "PBE0-D3(BJ)": -4.1, "r²SCAN-D4": -12.1, "LC-ωPBE-D3(BJ)": -21.7}, {"member": "Zr(OH)₃–OZr(OH)₃", "ωB97M-V": -102.8, "PBE0-D3(BJ)": -75.9, "r²SCAN-D4": -93.3, "LC-ωPBE-D3(BJ)": -94.4, "ωB97M-V in C-PCM": -136.4}, {"member": "Hf(OH)₃–OHf(OH)₃", "ωB97M-V": -124.3, "PBE0-D3(BJ)": -83.8, "r²SCAN-D4": -105.5, "LC-ωPBE-D3(BJ)": -114.9, "ωB97M-V in C-PCM": -155.5}]}]}